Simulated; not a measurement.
{"formula": "ZrV6Sn6", "space_group": "P6/mmm", "property": "plasma frequency and Fermi velocity", "method": {"name": "r²SCAN", "program": "The DFT code and BoltzTraP2 26.3.1", "known_error": "In our tests on 28 metals, its plasma frequencies missed the measured ones by 13% in the median and were mostly too high, most of all in the magnets Fe and FeSn, at 1.7 and 2.6 times the measured."}, "notes": ["BoltzTraP2 interpolated the bands from 1027 irreducible k-points. The sums over the Fermi surface are at 300 K, without spin–orbit coupling, averaged over magnetic domains. The plasma frequency is Drude's, unscreened. All electrons are taken to have one mean free path λ, which isn't calculated. Correlations that make electrons heavier are left out.", "These are the figures of the magnetic order that is given, and can change much with that order."], "caution": "The crystal's structure or ground state is in some doubt; see the notes after the results.", "values": {"plasma_frequency_eV": 2.21, "rms_fermi_velocity_1e5_m_per_s": 2.86, "resistivity_times_mean_free_path_1e-16_ohm_m2": 31.5, "lowest_plasma_frequency_eV": 2.17, "highest_plasma_frequency_eV": 2.28, "resistivity_times_mean_free_path_along_best_axis_1e-16_ohm_m2": 31.2, "resistivity_times_mean_free_path_along_worst_axis_1e-16_ohm_m2": 32.0, "spin_polarisation_of_current_percent": 0}, "structure": {"cell": {"a": 5.461, "c": 9.196}, "sites": [["Zr", "1a", 0, 0, 0], ["V", "6i", 0.5, 0, 0.2469], ["Sn", "2c", "1/3", "2/3", 0], ["Sn", "2d", "1/3", "2/3", 0.5], ["Sn", "2e", 0, 0, 0.3279]], "relaxed_in": "r²SCAN", "starting_structure": "a guess, made by putting other elements into another crystal's structure, and relaxing or resizing it with learned potentials"}, "ground_state": {"method": "r²SCAN", "program": "dft", "energy_above_hull_meV_per_atom": 0, "magnetic_order": "ferrimagnetic"}, "notes_on_the_results": {"notes": ["The plasma frequency is 2.17 eV in the ab plane and 2.28 along c, with a root mean square of 2.21.", "The resistivity times λ is 31.2 × 10⁻¹⁶ Ω m² in the ab plane and 32.0 along c, with a harmonic mean of 31.5.", "The mean plasma frequency is 1.56 eV for the majority spin and 1.56 eV for the minority spin, which add in squares. In these sums the two spins have 0.24 and 0.18 states per eV and atom, with root-mean-square velocities of 2.68 and 3.08 × 10⁵ m/s. With one relaxation time, the current's spin polarisation is 0%.", "The remaining notes are on the crystal's structure and ground state.", "Only some starts reach its moments, and DFT often gives such a metal moments that the real one lacks, so this one's may not be real.", "In its magnetic order, a distortion strains the crystal by up to 0.3%, which is averaged out in the structure that is given."]}, "run_times": {"this_property": ["r²SCAN single point with band energies, 8 runs (13 atoms, 600 k-points, spin-polarised): from 44 s (bands at 154 k-points) to 75 s (bands at 320 k-points) on 16 vCPUs (AMD EPYC), summing to 8.0 min.", "BoltzTraP2, band interpolation and Boltzmann transport, 4 runs (13 atoms, 17 bands): from 3 s (72 irreducible k-points) to 8 s (1,027 irreducible k-points) on 4 vCPUs (AMD EPYC), summing to 20 s.", "Together these used 2.1 vCPU-hours."]}}